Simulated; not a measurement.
{"series": "Adsorption of single atoms on amorphous HfO₂ with 6.7 F per nm²", "what_changes": "the element", "about": "These values are gathered from the members' own records, and the series may have further members that aren't given here. A pair of members is compared in the methods that have both. The methods disagree on it if two put it in opposite orders, each by more than any stated margin, and it's otherwise too close to tell if one is within that margin. Signs are counted likewise. A percentage is null where the mean size is within the margin. Agreement between methods doesn't show that they're right.", "quantities": [{"quantity": "adsorption energy, in eV", "methods_and_checks": ["Plane-wave PAW DFT, with one adsorbate in a periodic slab's cell. A learned potential proposed the poses, r²SCAN+rVV10 relaxed the best, and the other functionals took its lowest structure, which they relaxed again on metals and left as it was elsewhere, so another form may be lower in them. Each value is for the lowest structure found in which the adsorbate stays whole, counted from the clean slab and the free adsorbate, and is negative for binding. A member that reacted in every start, or in effect in its lowest structure, is missing. Reactions weren't searched for and no barrier was calculated, so a member with no remark on a lower product may be only metastable too. Members can also differ in their cell, as each one's coverage shows, and unlike surfaces in their slab's thickness and in how fully they're ended."], "members": [{"member": "H", "note": "0.8 per nm²; H bonded to the surface's O at 0.96 Å, reaching below the outermost atoms; counted from a metastable form of the clean slab; its class is unchecked against measurements", "r²SCAN+rVV10": -0.85, "rev-vdW-DF2": -0.85, "RPBE-D3": -0.62, "HSE06-D3": -0.83, "ωB97M-V": -0.66}, {"member": "N", "note": "0.8 per nm²; N bonded to the surface's Hf at 2.15 Å, with 1 Hf–O and 1 Hf–F bonds of the slab opened, reaching below the outermost atoms; counted from a metastable form of the clean slab; its class is unchecked against measurements", "r²SCAN+rVV10": -1.63, "rev-vdW-DF2": -1.94, "RPBE-D3": -1.78, "HSE06-D3": -1.71, "ωB97M-V": -1.43}, {"member": "O", "note": "0.8 per nm²; O bonded to the surface's Hf at 2.15 Å, with 1 Hf–O bond of the slab opened, reaching below the outermost atoms; counted from a metastable form of the clean slab; its class is unchecked against measurements", "r²SCAN+rVV10": -2.47, "rev-vdW-DF2": -2.7, "RPBE-D3": -2.22, "HSE06-D3": -2.24, "ωB97M-V": -2.27}, {"member": "F", "note": "0.8 per nm²; F bonded to the surface's Hf at 1.93 Å, reaching below the outermost atoms; counted from a metastable form of the clean slab; its class is unchecked against measurements", "r²SCAN+rVV10": -2.91, "rev-vdW-DF2": -3.02, "RPBE-D3": -2.67, "HSE06-D3": -2.55, "ωB97M-V": -2.46}, {"member": "Cl", "note": "0.8 per nm²; Cl bonded to the surface's Hf at 2.43 Å, reaching below the outermost atoms; counted from a metastable form of the clean slab; its class is unchecked against measurements", "r²SCAN+rVV10": -1.4, "rev-vdW-DF2": -1.26, "RPBE-D3": -1.12, "HSE06-D3": -1.2, "ωB97M-V": -0.92}], "agreement": {"margin": 0.05, "all methods": {"on_each_member's_sign": {"agree": 5, "disagree": 0}, "on_each_pair's_order": {"agree": 10, "disagree": 0}}, "rev-vdW-DF2 against r²SCAN+rVV10": {"on_each_member's_sign": {"agree": 5, "disagree": 0}, "on_each_pair's_order": {"agree": 10, "disagree": 0}, "mean_difference": -0.102, "mean_absolute_difference_as_percent_of_the_mean_size": 8.5, "mean_absolute_difference_in_changes_between_members_as_percent_of_their_mean_size": 21.8}, "RPBE-D3 against r²SCAN+rVV10": {"on_each_member's_sign": {"agree": 5, "disagree": 0}, "on_each_pair's_order": {"agree": 10, "disagree": 0}, "mean_difference": 0.17, "mean_absolute_difference_as_percent_of_the_mean_size": 12.4, "mean_absolute_difference_in_changes_between_members_as_percent_of_their_mean_size": 17.0}, "HSE06-D3 against r²SCAN+rVV10": {"on_each_member's_sign": {"agree": 5, "disagree": 0}, "on_each_pair's_order": {"agree": 10, "disagree": 0}, "mean_difference": 0.146, "mean_absolute_difference_as_percent_of_the_mean_size": 9.6, "mean_absolute_difference_in_changes_between_members_as_percent_of_their_mean_size": 21.0}, "ωB97M-V against r²SCAN+rVV10": {"on_each_member's_sign": {"agree": 5, "disagree": 0}, "on_each_pair's_order": {"agree": 10, "disagree": 0}, "mean_difference": 0.304, "mean_absolute_difference_as_percent_of_the_mean_size": 16.4, "mean_absolute_difference_in_changes_between_members_as_percent_of_their_mean_size": 16.0}}}]}